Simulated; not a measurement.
{"film": "amorphous In–Ga–Zn oxide (In:Ga:Zn = 3:1:2)", "defect": "one F in place of an O", "series": "F atoms in place of O in amorphous In–Ga–Zn oxide (In:Ga:Zn = 3:1:2), from site to site", "method": "Plane-wave PAW DFT in our DFT code, at the one k-point (¼, ¼, ¼) and at the film's own fixed lattice. r²SCAN found the structures, with the middle of a smooth cutoff at 330 eV in the searches and then at 540 eV. HSE06, DD-PBE0 and HISS are single points at those structures, at 510 eV. DD-PBE0 has 1/ε∞ = 0.26 of exact exchange, by the film's calculated ε∞, and HISS is a double range-separated hybrid. An even number of electrons was relaxed without spin, and then tested for a lower magnetic state in r²SCAN, but not in the hybrids. \"HSE06, relaxed\" is no single point, but has each structure converged again in HSE06. At each charge DFT relaxed starting structures about the site. Where a first round of those gave a form of the wanted sort, with an even number of electrons, a learned potential proposed more. The lowest form of that sort was taken, which needn't be the lowest in the cell. Where hops were searched, it then settled, step by step, into any lower minimum that it reaches with its charge kept, either over less than 0.2 eV or, if that minimum is no hop away, by a way no higher than its lowest hop. The film wasn't annealed about it. At +1 it's the ion F⁻ at the chosen O's site, or within 2.5 Å of it. At −1, r²SCAN searched for a form that traps two further electrons on metals, of which one lies within 4.2 Å of that site or of the ion. Where there is none, or the level (+1/−1) lies over the conduction edge, it's a shallow donor as far as this search shows, and any such trap is at most metastable. Its starts had the ion at or beside its site, so that form and level are for an ion that has had no time to diffuse away. Parting into a neutral vacancy and a distant ion is often lower, and is estimated apart, where both were calculated. That adds the vacancy's formation energy to that of the added ion that is its cell's lowest in r²SCAN, with no interaction or barrier. Charge 0 wasn't searched, since all three traps of one electron that we tested gave it to the band in a larger cell. A hop moves the defect by over 1.5 Å, or changes which anions are bonded to each other. It keeps its charge all the way, and in r²SCAN has a barrier back of at least 0.15 eV. Ways on which the charge leaves for a band weren't aimed at, and don't count. A move of under 2.5 Å counts only if the ion both loses a metal and gains one. Changing places with an O was hardly searched. A hop may only cross the void that it's in, and leaving that can take several times as much, so the lowest doesn't show how mobile it is. Its hops were aimed at places between the film's atoms. Most leave its own site vacant, though an O may move in. Those by way of a second vacancy, which may be far lower, weren't searched. A hop's barrier is r²SCAN's highest saddle over the start, with no zero-point energy or correction for images. Where it has several, those within 0.1 eV of that one were tested too, and some lower ones, as where its prefactor is large. Its rate adds the waiting time over any of them that lengthens the wait by a quarter or more in some method. An untested one may still be the slowest. A rate is along that one way, and counts no time in any minimum but the start. A hop's end may fall further. A single hop may be undone, so these aren't the activation energies of diffusion. Climbing-image nudged elastic bands (NEBs) ran towards the likeliest neighbouring minima. A saddle was sought at each hump, and any that converged was relaxed down both sides, until saddles, or NEBs with no hump, joined the two ends, or a few rounds had run. The lowest hops found are given, with each sort of end in turn. Rates are from harmonic transition-state theory with quantum modes and no thermal expansion, times Skodje and Truhlar's tunnelling factor for a parabolic barrier. A prefactor is one saddle's rate divided by exp(−barrier/kT), so it includes the zero-point energy, which the barrier leaves out. Every method's rate has r²SCAN's prefactor, in which any other mode within 15 cm⁻¹ of zero counts as 15. The modes are the whole cell's, at the lower cutoff. Structures and charges are r²SCAN's. A way that was still unjoined after a few rounds of NEBs was dropped, unless those put it under every joined hop, in which case more were run. In, Ga and Zn count as bonded to O, F or N within 2.65, 2.35 and 2.5 Å, and to Cl within 0.35 more. Two anions are bonded within 2.1 Å, or 2.3 with Cl. A metal's count of O leaves out an added O₂. Its bond to O is broken or made if it passes that length by 0.15 Å on both sides.", "film's_making": "The film is modelled by 7 cubic, periodic and stoichiometric cells of 168 atoms, with no surface and no hydrogen of their own. A learned potential cooled each from a melt, at 10 K/ps from 1,900 to 700 K, at no pressure. 1 more of this film's cells was dropped for beginning to crystallise. r²SCAN relaxed the cells to zero pressure, though a cube keeps a shear stress of about 1 GPa, and aged them: it put a vacancy (neutral, and +2) or a proton at each O, or a hydride beside each metal atom, relaxed, undid that and relaxed again, and kept any form that was over 0.04 eV lower with no O–O or metal–metal bond. A wider search can still find lower ones. A sputtered or ALD film isn't made so, and its structure may differ.", "known_errors": "At 14 sites of seven such defects in two compositions, r²SCAN's search was repeated with about twice the starts and paths. Two, of F and Cl in an O's place, found lower starts and hadn't ended. Of the others' 14 lowest barriers, eight stayed within 0.05 eV, and six fell, by 3 to 23%, so a lower hop is often missed. Converged again in cells four times as large, in r²SCAN at the lower cutoff, 13 barriers moved by 0.06 eV (root mean square; 4% of their mean), and one of them by about 20%. Another, which moves 26 atoms, didn't converge there. At the same structures, 94 r²SCAN barriers, none of them O₂'s, differed in VASP by 0.05 eV (root mean square; 4% of their mean), and the oxide ion's by 9%. Against the RPA at the same structures, 131 barriers of F, Cl, N₂ and the oxide ion differed by 8% in r²SCAN, 4% in HSE06, 5% in DD-PBE0 and 14% in HISS (root mean squares, over their mean of 1.3 eV). These defects' prefactors weren't tested, and nor was the harmonic approximation.", "lab_check": "We know of no measured barrier or rate that is surely this defect's, so these values are unchecked.", "cell": {"atoms": "In36 Ga12 Zn24 O96", "side_Å": 12.97, "film's_density_g/cm³": 6.19}, "site": "cell 1, site 120 (In2Zn2), an O that was chosen at random, apart from its cell's others", "charges": [{"charge": "+1", "start": {"it_is": "a fluoride ion", "its_anions": [{"atom": "F", "its_metals_(and_how_many_O_each_has)": "Zn at 2.07 Å (4 O), In at 2.17 Å (4 O), In at 2.46 Å (5 O)", "Bader_charge_e": -0.8}]}, "search": "18 relaxations at neighbouring places, 11 NEBs and 11 saddles, some of which may be the same", "hops": [{"hop": "F moves to another place", "its_move_Å": 3.61, "its_metals": {"kept": "none", "lost": "In2Zn", "gained": "Zn2"}, "from_its_site_at_the_start_and_the_end_Å": [0.3, 3.4], "an_O_ends_within_1_Å_of_where_it_was": false, "saddles_on_the_way": 1, "film's_change": {"furthest_move": "F by 3.61 Å", "move_over_0.5_Å": "1 F and 1 O", "bonds_broken": "1 Zn–O", "bonds_made": "1 Ga–O and 1 Zn–O"}, "saddle": {"its_unstable_mode_moves_most": "F", "its_anions": [{"atom": "F", "its_metals_(and_how_many_O_each_has)": "In at 2.13 Å (4 O), In at 2.29 Å (5 O), Zn at 2.41 Å (5 O), Zn at 2.47 Å (4 O)", "Bader_charge_e": -0.8}], "atoms_within_3.5_Å_of_the_moving_F_xyz": "F 0.00 0.00 0.00; In 2.10 -0.05 -0.38; In -0.13 1.26 1.91; Zn -2.15 -1.06 0.26; Zn -0.25 -0.81 -2.32; O 1.68 1.73 0.86; O -1.98 0.28 1.66; O 1.26 -1.68 -1.56; O -2.02 -1.02 -1.72; O -1.00 -2.69 0.40; O -1.05 2.87 0.92", "imaginary_wavenumber_cm⁻¹": 58}, "end": {"it_is": "a fluoride ion", "its_anions": [{"atom": "F", "its_metals_(and_how_many_O_each_has)": "Zn at 2.01 Å (3 O), Zn at 2.14 Å (4 O)", "Bader_charge_e": -0.81}]}, "end_over_the_start_eV": {"r²SCAN": 0.61, "HSE06": 0.54, "DD-PBE0": 0.55, "HISS": 0.59, "HSE06, relaxed": 0.54}, "barrier_eV": {"r²SCAN": 0.86, "HSE06": 0.85, "DD-PBE0": 0.85, "HISS": 0.89, "HSE06, relaxed": 0.85}, "barrier's_range_across_methods": {"eV": 0.04, "percent_of_their_mean": 4}, "zero-point_change_eV": 0.02, "rates": {"100 °C": {"prefactor_THz": 0.72, "log10_of_the_rate_per_second": {"r²SCAN": 0.2, "HSE06": 0.4, "DD-PBE0": 0.4, "HISS": -0.1, "HSE06, relaxed": 0.3}, "range_in_decades": 0.5}, "250 °C": {"prefactor_THz": 0.78, "log10_of_the_rate_per_second": {"r²SCAN": 3.6, "HSE06": 3.7, "DD-PBE0": 3.7, "HISS": 3.4, "HSE06, relaxed": 3.7}, "range_in_decades": 0.3}, "400 °C": {"prefactor_THz": 0.81, "log10_of_the_rate_per_second": {"r²SCAN": 5.5, "HSE06": 5.5, "DD-PBE0": 5.5, "HISS": 5.3, "HSE06, relaxed": 5.5}, "range_in_decades": 0.3}}}], "barriers_of_the_other_hops_that_were_found,_in_r²SCAN_at_the_lower_cutoff_eV": [1.78, 2.42, 2.42, 2.62, 3.24]}], "note_on_the_runs": "A run of rough relaxations has up to four, with the time of all and the steps of the longest.", "run_times": ["rough r²SCAN relaxations of a search, in our DFT code, 5 runs (168 atoms): 510 to 1,433 s each on 4 vCPUs (AMD EPYC, Intel Xeon).", "rough r²SCAN bands, with their saddles and descents, in our DFT code, 11 runs (168 atoms): 258 to 4,343 s each on 4 vCPUs (AMD EPYC, AMD EPYC 9755, Intel Xeon).", "r²SCAN saddle search and single point, in our DFT code (168 atoms): 444 s on 8 vCPUs (Intel Xeon).", "single points in HSE06, DD-PBE0, HISS, with the search for lower states, in our DFT code, 2 runs (168 atoms): 51 to 52 s each on one H100.", "HSE06 saddle search and single point, in our DFT code (168 atoms): 42 s on one H100.", "r²SCAN relaxation and single point, in our DFT code (168 atoms): 335 s on 8 vCPUs (Intel Xeon).", "HSE06 relaxation and single point, in our DFT code (168 atoms): 21 s on one H100.", "the whole cell's rough r²SCAN force constants, by finite differences, in our DFT code, 2 runs (168 atoms): 241 to 277 s each on one H100."]}